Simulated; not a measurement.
{"material": "Pnnm FeSe₂(010) on C2/m ZnV₂O₆(001)", "family": "junctions of semiconductors and insulators", "design": {"substrate": "ZnV2O6", "film": "FeSe2", "fit": 1}, "method": "One abrupt interface between two stoichiometric slabs in vacuum, at 0 K, with the film strained to the substrate. Indices are on the axes of each space group's standard setting. Each crystal was relaxed beforehand in r²SCAN+rVV10 in VASP. The learned potential PET-MAD ranked its faces and endings, and with D3 chose the arrangement, and but for magnetic metals and some other magnets set the film's thinning and inner displacements and each slab's far face, which DFT holds as they are. r²SCAN+rVV10 in our DFT code (PAW, 480 eV, dipole correction) relaxed up to 6 Å on each side of the interface, and the same atoms of each slab alone, for up to three pairs of endings. The values are those of the pair with the highest work of separation less the cost of its two cuts, which is the potential's less what the bare slabs gain in DFT. Band edges are those of the unstrained bulk crystals in HSE06, plus any spin–orbit shift, lined up by the atoms' potentials in each slab's middle, and followed to the interface along any field there. The spin–orbit shifts of ZnV₂O₆ and FeSe₂ are from r²SCAN in VASP.", "check_against_measurements": {"summary": "The valence offsets were compared with published measurements on 103 pairs, whatever face was measured, and the conduction offsets on 40, many of them derived from measured gaps. They were 0.91 and 0.93 eV off (root mean square). Half of the valence offsets were within 0.38 eV, but 19 missed by over 1 eV, and the worst by 3.9 eV. Sorted afterwards, those with a face that is said to be made neutral by a partly filled plane, or with a warning of a field, did no better than predicting no change, and those with a gap of over 6 eV were about 1.2 eV off. The work and the dipole are unchecked. About a fifth of the library was added after this comparison: most of its magnets, ordered alloys and semimetals, every crystal of over 24 atoms, and those with Pr, Nd or a noble gas.", "properties": {"valence offset": {"bar": "missed, with a mean error in a change of 0.92 eV, against a bar of 0.35 and 1.76 for predicting no change", "least_change_taken_as_resolved": "0.95 eV"}, "conduction offset": {"bar": "missed, with a mean error in a change of 0.70 eV, against a bar of 0.35 and 1.42 for predicting no change", "least_change_taken_as_resolved": "0.95 eV"}}}, "known_limit": "Our DFT code often warns that a k-mesh, which is shifted off Γ, lacks the crystal's symmetry. For 107 bulk crystals with that warning, the HSE06 gaps were within 0.1 eV of VASP's. Its effect on the slabs is untested.", "warnings": ["Nothing tests how far the two crystals would react in time, or whether this interface could be grown. Other faces, endings or oxygen contents can give very different values."], "caution": "Some of these results are doubtful; see the notes after them.", "substrate": {"formula": "ZnV2O6", "space_group": "C2/m", "lattice_lengths_A": [9.21, 3.495, 6.505], "face": "(001)", "cells_in_the_ending": 1, "outer_planes_before_relaxing": "O, V at 0.5 Å, O at 0.9 Å, O at 2.0 Å", "on_the_relaxed_bare_face": "each element's outermost atom lies at a depth of 0.0 Å for O, 0.6 Å for V and 2.8 Å for Zn", "hse06_gap_eV": 3.56, "r2scan_rvv10_gap_without_spin_orbit_coupling_eV": 2.41, "spin_orbit_coupling_included": true, "bare_ionisation_energy_eV": 7.69, "bare_electron_affinity_eV": 4.13}, "film": {"formula": "FeSe2", "space_group": "Pnnm", "lattice_lengths_A": [4.77, 5.745, 3.572], "face": "(010)", "cells_in_the_ending": 1, "outer_planes_before_relaxing": "Se, Fe at 0.8 Å, Se at 1.5 Å, Se at 2.9 Å", "on_the_relaxed_bare_face": "each element's outermost atom lies at a depth of 0.0 Å for Se and 0.9 Å for Fe", "note": "The lattice lengths are the unstrained crystal's, and the bare levels the strained film's.", "hse06_gap_eV": 1.55, "r2scan_rvv10_gap_without_spin_orbit_coupling_eV": 0.79, "spin_orbit_coupling_included": true, "bare_ionisation_energy_eV": 5.61, "bare_electron_affinity_eV": 4.06}, "fit": "2 cells of FeSe₂(010) on 2 of ZnV₂O₆(001), with [001] along [010], in 32.2 Å² and 120 atoms; the film is strained by −2.1% and −3.5% in the plane and +1.1% along its normal", "values": {"valence_offset_eV": 2.42, "conduction_offset_eV": 0.41, "work_of_separation_J_per_m2": 0.76, "shortest_distance_across_A": 2.09, "interface_dipole_eV": 0.34, "alignment": "staggered (type II), with the lower conduction edge in ZnV₂O₆ and the higher valence edge in FeSe₂"}, "standard_errors": {}, "definitions": {"valence_offset_eV": "The film's valence edge less the substrate's.", "conduction_offset_eV": "The film's conduction edge less the substrate's.", "work_of_separation_J_per_m2": "The energy to part the interface into two relaxed slabs, with the film still strained.", "shortest_distance_across_A": "The shortest distance between an atom of the substrate and one of the film.", "interface_dipole_eV": "How far joining raises the film's levels against the substrate's, from where a common vacuum level puts them."}, "search": ["the learned potential PET-MAD, with D3's dispersion, relaxed 32 placings, and has a work of separation of 0.62 J/m² for this one", "ZnV₂O₆ ends, before relaxing and in one cell of its face, in O, V at 0.5 Å, O at 0.9 Å, O at 2.0 Å", "FeSe₂ ends, before relaxing and in one cell of its face, in Se, Fe at 0.8 Å, Se at 1.5 Å, Se at 2.9 Å"], "other_endings": [], "bonding": "shortest distance across 2.09 Å (Fe–O, the film's atom first); contacts within 1.17 times their covalent radii and 0.7 Å of both atoms' shortest: Fe–O 6.2 per nm² at 2.09 Å, Se–V 12.4 per nm² at 3.04–3.05 Å", "structure": {"cell_A": [[3.495, 0.0, 0.0], [0.0, 9.21, 0.0], [0.0, 0.0, 60.48]], "symbols": "O V O O Zn O O V O O V O O Zn O O V O O V O O Zn O O V O O V O O Zn O O V O O V O O Zn O O V O O V O O Zn O O V O O V O O Zn O O V O O V O O Zn O O V O Se Fe Se Se Fe Se Se Fe Se Se Fe Se Se Fe Se Se Fe Se Se Fe Se Se Fe Se Se Fe Se Se Fe Se Se Fe Se Se Fe Se Se Fe Se Se Fe Se Se Fe Se Se Fe Se", "substrate_atoms": 72, "positions_from_the_learned_potential_A": [[1.75, 3.44, 6.82], [0.0, 3.67, 7.45], [1.75, 0.62, 7.94], [0.0, 2.74, 8.84], [1.75, 1.67, 9.59], [0.0, 0.46, 10.26], [1.75, 2.61, 11.29], [1.75, 4.25, 11.7], [3.5, 4.49, 12.23], [3.5, 1.29, 12.99], [1.75, 1.55, 13.5], [1.75, 3.2, 13.89], [1.75, 0.73, 14.96], [1.75, 4.15, 15.6], [3.5, 2.98, 16.25], [3.5, 0.51, 17.31], [0.0, 2.15, 17.71], [1.75, 2.41, 18.22], [3.5, 3.82, 18.98], [1.75, 4.08, 19.5], [0.0, 1.12, 19.89], [1.75, 3.25, 20.95], [3.5, 2.08, 21.6], [1.75, 0.9, 22.25], [3.5, 3.04, 23.31], [1.75, 0.08, 23.7], [3.5, 0.33, 24.22], [1.73, 1.75, 24.99], [3.46, 1.99, 25.48], [3.48, 3.62, 25.93], [3.43, 1.14, 26.93], [1.69, 0.08, 27.55], [1.49, 3.54, 28.56], [1.5, 1.04, 29.21], [1.4, 2.55, 29.87], [3.05, 2.56, 30.66], [0.0, 8.05, 6.82], [1.75, 8.27, 7.45], [0.0, 5.23, 7.94], [1.75, 7.35, 8.84], [3.49, 6.27, 9.59], [1.75, 5.07, 10.26], [0.0, 7.21, 11.29], [0.0, 8.85, 11.7], [1.75, 9.09, 12.23], [1.75, 5.9, 12.99], [3.5, 6.15, 13.5], [0.0, 7.8, 13.89], [0.0, 5.33, 14.96], [3.5, 8.76, 15.6], [1.75, 7.58, 16.25], [1.75, 5.11, 17.31], [1.75, 6.76, 17.71], [3.5, 7.01, 18.22], [1.75, 8.43, 18.98], [3.5, 8.68, 19.5], [1.75, 5.72, 19.89], [0.0, 7.86, 20.95], [1.75, 6.68, 21.6], [3.5, 5.5, 22.25], [1.75, 7.64, 23.31], [0.0, 4.68, 23.7], [1.75, 4.94, 24.22], [0.02, 6.36, 24.99], [1.78, 6.6, 25.48], [1.76, 8.22, 25.94], [1.82, 5.75, 26.93], [0.08, 4.71, 27.53], [0.16, 8.16, 28.54], [0.19, 5.67, 29.2], [0.26, 7.17, 29.86], [2.11, 7.17, 30.65], [2.57, 2.63, 53.66], [0.83, 3.89, 52.71], [2.57, 5.3, 52.1], [0.83, 2.98, 50.69], [2.57, 6.28, 49.91], [0.83, 4.94, 49.15], [2.58, 2.64, 47.79], [0.83, 3.98, 47.02], [2.58, 5.31, 46.25], [0.83, 3.01, 44.88], [2.58, 6.28, 44.12], [0.83, 4.95, 43.35], [2.58, 2.64, 41.98], [0.83, 3.98, 41.21], [2.58, 5.31, 40.44], [0.83, 3.01, 39.08], [2.58, 6.28, 38.31], [0.83, 4.95, 37.54], [2.58, 2.64, 36.18], [0.83, 3.97, 35.42], [2.58, 5.3, 34.63], [0.86, 2.99, 33.29], [2.54, 6.24, 32.51], [0.87, 4.82, 31.74], [2.57, 7.23, 53.66], [0.83, 8.49, 52.71], [2.57, 0.69, 52.1], [0.83, 7.59, 50.69], [2.57, 1.68, 49.91], [0.83, 0.34, 49.15], [2.58, 7.25, 47.79], [0.83, 8.58, 47.02], [2.58, 0.71, 46.25], [0.83, 7.62, 44.88], [2.58, 1.68, 44.12], [0.83, 0.34, 43.35], [2.58, 7.25, 41.98], [0.83, 8.58, 41.21], [2.58, 0.71, 40.44], [0.83, 7.62, 39.08], [2.58, 1.68, 38.31], [0.83, 0.34, 37.54], [2.57, 7.25, 36.18], [0.82, 8.58, 35.42], [2.57, 0.7, 34.63], [0.8, 7.59, 33.29], [2.61, 1.64, 32.51], [0.78, 0.21, 31.75]], "relaxed_positions_A": [[1.75, 3.44, 6.82], [0.0, 3.67, 7.45], [1.75, 0.62, 7.94], [0.0, 2.74, 8.84], [1.75, 1.67, 9.59], [0.0, 0.46, 10.26], [1.75, 2.61, 11.29], [1.75, 4.25, 11.7], [3.5, 4.49, 12.23], [3.5, 1.29, 12.99], [1.75, 1.55, 13.5], [1.75, 3.2, 13.89], [1.75, 0.73, 14.96], [1.75, 4.15, 15.6], [3.5, 2.98, 16.25], [3.5, 0.51, 17.31], [0.0, 2.15, 17.71], [1.75, 2.41, 18.22], [3.5, 3.82, 18.98], [1.75, 4.08, 19.5], [0.0, 1.12, 19.89], [1.75, 3.25, 20.95], [3.5, 2.08, 21.6], [1.75, 0.9, 22.25], [3.5, 3.04, 23.31], [1.75, 0.08, 23.7], [3.5, 0.33, 24.22], [1.74, 1.74, 24.98], [3.49, 1.98, 25.51], [3.49, 3.62, 25.94], [3.46, 1.15, 26.93], [1.93, -0.08, 27.64], [1.62, 3.57, 28.57], [1.53, 1.05, 29.14], [1.48, 2.52, 29.86], [3.1, 2.52, 30.64], [0.0, 8.05, 6.82], [1.75, 8.27, 7.45], [0.0, 5.23, 7.94], [1.75, 7.35, 8.84], [3.49, 6.27, 9.59], [1.75, 5.07, 10.26], [0.0, 7.21, 11.29], [0.0, 8.85, 11.7], [1.75, 9.09, 12.23], [1.75, 5.9, 12.99], [3.5, 6.15, 13.5], [0.0, 7.8, 13.89], [0.0, 5.33, 14.96], [3.5, 8.76, 15.6], [1.75, 7.58, 16.25], [1.75, 5.11, 17.31], [1.75, 6.76, 17.71], [3.5, 7.01, 18.22], [1.75, 8.43, 18.98], [3.5, 8.68, 19.5], [1.75, 5.72, 19.89], [0.0, 7.86, 20.95], [1.75, 6.68, 21.6], [3.5, 5.5, 22.25], [1.75, 7.64, 23.31], [0.0, 4.68, 23.7], [1.75, 4.94, 24.22], [0.0, 6.34, 24.98], [1.75, 6.58, 25.51], [1.75, 8.22, 25.95], [1.78, 5.75, 26.94], [-0.19, 4.52, 27.64], [0.08, 8.18, 28.57], [0.18, 5.66, 29.14], [0.22, 7.13, 29.86], [2.09, 7.12, 30.64], [2.58, 2.63, 53.65], [0.83, 3.89, 52.69], [2.58, 5.3, 52.09], [0.83, 2.98, 50.68], [2.58, 6.28, 49.9], [0.84, 4.94, 49.14], [2.59, 2.64, 47.77], [0.84, 3.98, 47.01], [2.58, 5.31, 46.24], [0.84, 3.01, 44.87], [2.59, 6.28, 44.1], [0.84, 4.95, 43.34], [2.59, 2.64, 41.97], [0.84, 3.98, 41.2], [2.58, 5.31, 40.43], [0.84, 3.01, 39.06], [2.59, 6.28, 38.29], [0.84, 4.95, 37.53], [2.59, 2.64, 36.16], [0.85, 3.97, 35.41], [2.6, 5.3, 34.62], [0.87, 2.99, 33.28], [2.56, 6.26, 32.48], [0.87, 4.83, 31.75], [2.58, 7.23, 53.65], [0.83, 8.49, 52.69], [2.58, 0.69, 52.09], [0.83, 7.59, 50.68], [2.58, 1.68, 49.9], [0.84, 0.34, 49.14], [2.59, 7.25, 47.77], [0.84, 8.58, 47.01], [2.58, 0.71, 46.24], [0.84, 7.62, 44.87], [2.59, 1.68, 44.1], [0.84, 0.34, 43.34], [2.59, 7.25, 41.97], [0.84, 8.58, 41.2], [2.58, 0.71, 40.43], [0.84, 7.62, 39.06], [2.59, 1.68, 38.29], [0.84, 0.34, 37.53], [2.58, 7.25, 36.16], [0.83, 8.57, 35.41], [2.58, 0.69, 34.62], [0.81, 7.59, 33.28], [2.62, 1.65, 32.48], [0.81, 0.22, 31.75]], "largest_force_eV_per_A": 0.032}, "notes_on_the_results": {"warnings": ["Alone, the slab of FeSe₂ has states deep in its gap, as a face that isn't fully reconstructed does. Its bare levels, the dipole and the work may therefore be far from a real surface's, and so may the line-up where the crystals hardly bond.", "The comparison with measurements had no search of the whole zone, and took every spin–orbit shift from r²SCAN, so it doesn't test how the edges of FeSe₂ are found here."]}, "run_times": ["structure search with the learned potential PET-MAD and D3 (120 atoms): 343 s on 16 vCPUs (AMD EPYC).", "r²SCAN+rVV10 potentials and edges of a bulk crystal in our DFT code, 2 runs (6 to 9 atoms): 6 to 8 s each on 16 vCPUs (AMD EPYC).", "HSE06 band edges of a bulk crystal in our DFT code, 2 runs (6 to 9 atoms): 9 to 12 s each on 16 vCPUs (AMD EPYC).", "r²SCAN+rVV10 relaxation of a slab in our DFT code, 3 runs (48 to 120 atoms): 67 to 343 s each on 16 vCPUs (AMD EPYC, Intel Xeon).", "r²SCAN+rVV10 single point of a slab in our DFT code, 3 runs (48 to 120 atoms): 24 to 284 s each on 16 vCPUs (AMD EPYC, Intel Xeon).", "HSE06 band edges of ZnV₂O₆, at listed points and over the zone, in our DFT code (9 atoms): 15 s on 16 vCPUs (Intel Xeon).", "HSE06 band edges of FeSe₂, at listed points and over the zone, in our DFT code (6 atoms): 11 s on 16 vCPUs (AMD EPYC)."]}